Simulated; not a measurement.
{"property": "structure and energy of a dislocation's core", "host": "ZnSe", "host_structure": "zinc-blende", "dislocation": "30° Shockley partial", "burgers_vector": "1/6⟨112⟩, 2.31 Å long", "line": "⟨110⟩", "glide_plane": "{111}", "form": "glide set, unreconstructed", "series": "The 30° Shockley partial by host and by form, and the dislocations of ZnSe.", "cell": "A periodic cell of 288 atoms, 8.0 Å long along the line, has two straight dislocations of opposite sign, joined by a ribbon of intrinsic stacking fault. Each lies 19 Å from the nearest other, and the cell was strained to cancel its mean stress, except along the line. The two cores are chemically unlike, and can carry opposite charges, which shifts each one's electrostatic potential.", "method": "Plane-wave PAW DFT, at 0 K, with no vibrations or spin–orbit coupling. Every run has a cutoff of 330 eV (the middle of its fade, and below the program's default for many elements), with the DFT code's larger frozen core for Se, and Gaussian smearing of 0.01 eV. r²SCAN relaxed the structures, at its own lattice. The values in HSE06 and a dielectric-dependent r²SCAN hybrid (15.6% exact exchange, which is 1/ε∞ in r²SCAN) are single points on those. Each supercell's energy follows the DFT code's search for lower electronic states, magnetic ones included. Forces are under 0.005 eV/Å on a 1×1×2 k-mesh that is shifted by a quarter step. The final energies and bands are on Γ-centred meshes, of 1×1×6 in r²SCAN, and 1×1×4 in HSE06 and the dielectric-dependent r²SCAN hybrid.", "search": "Classical potentials, fitted to other crystals of this sort or to this one, relaxed 693 starts from elasticity, some after heating. DFT relaxed 3 of their low or well-known forms. The learned potential PET-MAD then relaxed 320 random leaps from the lowest, and DFT relaxed 2 of its other forms. Only neutral, stoichiometric cells of this period were tried.", "definition": "Energies are for each Å of one dislocation, as the mean of the two. The excess is over the same atoms in the perfect crystal, and depends on this cell. The core's energy is that less the array's anisotropic elastic energy and the fault's, such that a lone dipole of width d along x has 2 E_core + 2 K ln(d/b) + γd. So it depends on the choice of b as the core's radius. The excess volume is the cell's over the crystal's for the same atoms, at the crystal's length along the line. Forms are compared by the core's energy, with r²SCAN's elastic and fault energies in every method.", "known_errors": "This kind of calculation missed its check against measurements. Only 4 of 11 HSE06 level depths were within a factor of 1.5 (median error 61%), and those of partials in CdTe, ZnSe and GaN, which charge each other in these cells, were 680–850% too deep. r²SCAN matched 9 of 11 imaged forms, no better than guessing, missing AlN's edge and GaN's mixed core. Two spacings in CdTe were 1% and 11% too wide. Energies and bond lengths are unchecked. For the lowest forms of 12 partials and Lomer dislocations, a cell with 1.8 times the atoms changed the core's energy by 0.005 eV/Å (2%) on average, and the array's HSE06 gap by 0.05 eV (5%). Split and metallic cores can change several times as much. In 19 random cases, twice as many leaps from another seed found a lower form twice, by up to 0.015 eV/Å (4%), and once missed the first search's, by 0.07 eV/Å (12%). In 58 tests of r²SCAN, PBEsol and RPBE on small cells, these settings gave forces within 0.5% of those at 600 eV with the default cores.", "excess_energy_eV_per_ang": {"r²SCAN": 0.312, "HSE06": 0.3, "dielectric-dependent r²SCAN hybrid": 0.319}, "in_r²SCAN": {"core_energy_eV_per_ang": 0.149, "elastic_energy_eV_per_ang": 0.15, "prefactor_K_eV_per_ang": 0.084, "fault_energy_mJ_per_m2": 19, "excess_volume_ang3_per_ang": 1.6, "crystal": {"lattice_ang": {"a": 5.667}, "stiffness_GPa": {"C11": 90, "C12": 53, "C44": 41}}}, "forms": {"energy_over_r²SCAN's_lowest_form_eV_per_ang": {"Zn core: glide set, unreconstructed; Se core: a bonding that the learned potential proposed": {"r²SCAN": 0.0, "HSE06": 0.0, "dielectric-dependent r²SCAN hybrid": 0.0}, "glide set, unreconstructed": {"r²SCAN": 0.002, "HSE06": 0.001, "dielectric-dependent r²SCAN hybrid": 0.001}, "Se core: shuffle set, without the glide set's core column; Zn core: another bonding, which relaxed from the start 'shuffle set, without the glide set's core column'": {"r²SCAN": 0.32, "HSE06": 0.355, "dielectric-dependent r²SCAN hybrid": 0.362}}, "agreement": "No method puts another form more than 0.005 eV/Å below r²SCAN's lowest.", "starts_that_gave_no_form_of_their_own": {"glide set, with its core atoms paired along the line": "It became like the form: glide set, unreconstructed."}}, "Kohn_Sham_levels": {"about": "In eV above the perfect crystal's valence edge, as the potential at the atoms farthest from the cores places it, and at the mesh's k-points. They include the shifts from the array's strain and its fault. Where has_gap is false, bands overlap or are partly filled. bands has up to four filled and four empty ones that reach into the gap (in a magnetic cell each is one spin's), each as its lowest and highest level, its filling, and at its end nearest mid-gap its shares within 2.3 bonds of the Zn core and the Se core (where an even spread gives 0.11).", "r²SCAN": {"crystal's_gap": 1.88, "highest_filled_level": 0.74, "lowest_empty_level": 1.78, "has_gap": true}, "HSE06": {"crystal's_gap": 2.42, "highest_filled_level": 0.8, "lowest_empty_level": 2.31, "has_gap": true, "bands": [[0.02, 0.17, 1.0, 0.0, 0.47], [0.02, 0.2, 1.0, 0.01, 0.5], [0.42, 1.0, 0.0, 0.71], [0.8, 1.0, 0.0, 0.96], [2.31, 3.55, 0.0, 0.05]]}, "dielectric-dependent r²SCAN hybrid": {"crystal's_gap": 2.83, "highest_filled_level": 0.81, "lowest_empty_level": 2.7, "has_gap": true}}, "structure_in_r²SCAN": {"about": "z is along the line, and y normal to {111}. The atoms nearest to a core are given as element, x, y and z in Å from its middle, and Löwdin charge in e (less the cell's mean). Atoms count as bonded within 1.2 times the crystal's bond, and like ones that share no unlike neighbour within 1.22 times their covalent radii's sum and 1.4 bonds (1.5 if both lack a neighbour). A core is named after the element of most of its oddly bonded atoms.", "cell_ang": [[21.52, -19.65, 0.99], [20.24, 19.65, -1.17], [0.0, 0.0, 8.01]], "Zn core": {"period_ang": 4.01, "in_8.01_ang_of_line": {"rings_of_3_4_5_or_7_atoms": {}, "atoms_without_their_four_usual_neighbours": {"Zn bonded to 3 Se": 2}}, "shortest_and_longest_bonds_ang": {"Zn–Se": [2.36, 2.52]}, "least_and_greatest_bond_angle_deg": [94, 125], "least_and_greatest_Voronoi_volume_percent_over_the_crystal's": [-2.3, 14.6], "atoms": ["Zn 0.03 0.16 1.58 1.11", "Zn 0.03 0.16 5.58 1.11", "Se -2.00 -0.92 6.12 -1.15", "Se -2.00 -0.92 2.11 -1.15", "Se 2.06 -0.94 1.04 -1.15", "Se 2.06 -0.94 5.04 -1.15", "Se 0.04 2.52 5.63 -1.16", "Se 0.04 2.52 1.62 -1.16", "Zn -3.22 -0.05 0.08 1.15", "Zn -3.22 -0.05 4.09 1.15", "Zn 3.28 -0.06 3.06 1.15", "Zn 3.28 -0.06 7.07 1.15", "Zn -1.17 3.32 3.64 1.16", "Zn -1.17 3.32 7.64 1.16", "Zn -1.74 -3.41 2.37 1.15", "Zn -1.74 -3.41 6.38 1.15", "Zn 1.85 -3.43 4.77 1.15", "Zn 1.85 -3.43 0.76 1.15", "Zn 2.36 3.28 1.37 1.16", "Zn 2.36 3.28 5.38 1.16", "Se -3.38 2.38 3.84 -1.16", "Se -3.38 2.38 7.85 -1.16", "Se 3.43 2.37 7.36 -1.16", "Se 3.43 2.37 3.36 -1.16", "Se -0.50 -4.14 4.42 -1.15", "Se -0.50 -4.14 0.42 -1.15"]}, "Se core": {"period_ang": 4.01, "in_8.01_ang_of_line": {"rings_of_3_4_5_or_7_atoms": {}, "atoms_without_their_four_usual_neighbours": {"Se bonded to 3 Zn": 2}}, "shortest_and_longest_bonds_ang": {"Zn–Se": [2.36, 2.64]}, "least_and_greatest_bond_angle_deg": [84, 136], "least_and_greatest_Voronoi_volume_percent_over_the_crystal's": [-2.3, 9.3], "atoms": ["Se 0.42 -0.25 7.83 -1.15", "Se 0.43 -0.25 3.82 -1.15", "Zn -1.44 0.62 5.03 1.15", "Zn -1.44 0.62 1.02 1.15", "Zn 0.54 -2.55 0.41 1.16", "Zn 0.54 -2.55 4.42 1.16", "Zn 2.60 0.64 0.01 1.16", "Zn 2.60 0.64 4.02 1.16", "Se -2.82 -0.10 2.90 -1.14", "Se -2.82 -0.10 6.91 -1.14", "Se -1.24 3.11 5.30 -1.15", "Se -1.24 3.11 1.30 -1.15", "Zn -2.87 -2.53 2.70 1.16", "Zn -2.87 -2.53 6.70 1.16", "Se 3.83 -0.13 2.01 -1.15", "Se 3.83 -0.13 6.02 -1.15", "Se 1.69 -3.45 2.38 -1.15", "Se 1.69 -3.45 6.38 -1.15", "Se -1.76 -3.41 4.68 -1.16", "Se -1.76 -3.41 0.67 -1.16", "Se 2.37 3.10 3.60 -1.15", "Se 2.37 3.10 7.61 -1.15", "Zn 1.12 3.86 1.55 1.15", "Zn 1.12 3.86 5.56 1.15", "Zn -2.42 3.91 3.28 1.15", "Zn -2.42 3.91 7.29 1.15"]}}, "run_times": ["r²SCAN relaxations of a clean dipole's atoms and cell, in the DFT code, 3 runs (284 to 288 atoms): 775 to 1,057 s each on 16 vCPUs (AMD EPYC).", "r²SCAN single point of a clean dipole, with a search for lower electronic states, in the DFT code (288 atoms): 22 s on one H200.", "HSE06 single point of a clean dipole, with a search for lower electronic states, in the DFT code (288 atoms): 37 s on one H200.", "dielectric-dependent r²SCAN hybrid single point of a clean dipole, with a search for lower electronic states, in the DFT code (288 atoms): 55 s on one H200.", "r²SCAN relaxations of the stacking fault alone, in the DFT code (12 atoms): 72 s on 8 vCPUs (AMD EPYC).", "a search for other forms of the cores, with the learned potential PET-MAD, 2 runs (284 to 288 atoms): 508 to 606 s each on 16 vCPUs (AMD EPYC).", "r²SCAN single point of the perfect supercell, with a search for lower electronic states, in the DFT code (288 atoms): 22 s on one H200.", "HSE06 single point of the perfect supercell, with a search for lower electronic states, in the DFT code (288 atoms): 31 s on one H100.", "dielectric-dependent r²SCAN hybrid single point of the perfect supercell, with a search for lower electronic states, in the DFT code (288 atoms): 44 s on one H200."]}